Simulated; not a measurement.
{"series": "Wet etching by HF₂⁻, with 3 further water molecules: MF–H with two M′H₃ groups", "what_changes": "the elements M and M′", "about": "These values are gathered from the members' own records, and the series may have further members that aren't given here. A pair of members is compared in the methods that have both. The methods disagree on it if two put it in opposite orders, each by more than any stated margin, and it's otherwise too close to tell if one is within that margin. Signs are counted likewise. A percentage is null where the mean size is within the margin. Agreement between methods doesn't show that they're right.", "quantities": [{"quantity": "the free-energy barrier at 25 °C, in kJ/mol, as the largest rise from the separate reactants, their complex or an intermediate", "methods_and_checks": ["Each cluster is a free molecule, whose name gives the bond that breaks after a dash, or as atoms 1 and 2 of its SMILES, and one step's rate isn't a film's etch rate. The functionals' values are def2-TZVPD single points by PySCF 2.15.1, in SMD water unless another continuum is named, on B3LYP-D4's structures, which a learned potential proposed, and with B3LYP-D4's vibrations. Any CCSD(T) is Psi4 1.11's DLPNO, with MP2's correction to the basis limit and ωB97M-V's solvation. The separate reactants are the cluster alone, and the etchant with its waters, each at 1 mol/L but for water, which is pure. Every method's barrier is along the path whose top is the lowest found by ωB97M-V, though it may start from a minimum beside that path, and every method's highest free energy is on that same path, which needn't be the lowest by the other methods. These calculations missed their check against measurements. ωB97M-V's barriers are 13 kJ/mol (17%) off on average for molecules in water, and order 49 of 53 clearly different pairs rightly, but its differences are about as far off as the measured ones are large. Against films' etch rates it's 27 kJ/mol (30%) off for Si, Ge and their compounds, and 44 (54%) too low for metals' oxides. It orders only 24 of 35 clear pairs of films rightly, and wrongly makes nitride faster than silica in dilute HF, and Ge slower than Si in H₂O₂."], "members": [{"member": "Si(GeH₃)₂F–H", "note": "Associative.", "ωB97M-V": 68.6, "PBE0-D3(BJ)": 69.1, "r²SCAN-D4": 49.5, "LC-ωPBE-D3(BJ)": 85.1, "ωB97M-V in C-PCM": 61.1}, {"member": "Ge(SiH₃)₂F–H", "note": "Direct.", "ωB97M-V": 125.0, "PBE0-D3(BJ)": 127.2, "r²SCAN-D4": 109.6, "LC-ωPBE-D3(BJ)": 135.0, "ωB97M-V in C-PCM": 127.3}, {"member": "Ge(GeH₃)₂F–H", "note": "Associative.", "ωB97M-V": 128.0, "PBE0-D3(BJ)": 124.3, "r²SCAN-D4": 106.5, "LC-ωPBE-D3(BJ)": 138.5, "ωB97M-V in C-PCM": 126.6}], "agreement": {"margin": 4.0, "all methods": {"on_each_member's_sign": {"agree": 3, "disagree": 0}, "on_each_pair's_order": {"agree": 2, "disagree": 0, "too_close_to_tell": 1}}, "PBE0-D3(BJ) against ωB97M-V": {"on_each_member's_sign": {"agree": 3, "disagree": 0}, "on_each_pair's_order": {"agree": 2, "disagree": 0, "too_close_to_tell": 1}, "mean_difference": -0.333, "mean_absolute_difference_as_percent_of_the_mean_size": 2.0, "mean_absolute_difference_in_changes_between_members_as_percent_of_their_mean_size": 9.9}, "r²SCAN-D4 against ωB97M-V": {"on_each_member's_sign": {"agree": 3, "disagree": 0}, "on_each_pair's_order": {"agree": 2, "disagree": 0, "too_close_to_tell": 1}, "mean_difference": -18.7, "mean_absolute_difference_as_percent_of_the_mean_size": 17.4, "mean_absolute_difference_in_changes_between_members_as_percent_of_their_mean_size": 10.3}, "LC-ωPBE-D3(BJ) against ωB97M-V": {"on_each_member's_sign": {"agree": 3, "disagree": 0}, "on_each_pair's_order": {"agree": 2, "disagree": 0, "too_close_to_tell": 1}, "mean_difference": 12.3, "mean_absolute_difference_as_percent_of_the_mean_size": 11.5, "mean_absolute_difference_in_changes_between_members_as_percent_of_their_mean_size": 10.9}, "ωB97M-V in C-PCM against ωB97M-V": {"on_each_member's_sign": {"agree": 3, "disagree": 0}, "on_each_pair's_order": {"agree": 2, "disagree": 0, "too_close_to_tell": 1}, "mean_difference": -2.2, "mean_absolute_difference_as_percent_of_the_mean_size": 3.5, "mean_absolute_difference_in_changes_between_members_as_percent_of_their_mean_size": 16.5}}}, {"quantity": "the path's highest free energy above the separate reactants at 25 °C, in kJ/mol", "methods_and_checks": ["Each cluster is a free molecule, whose name gives the bond that breaks after a dash, or as atoms 1 and 2 of its SMILES, and one step's rate isn't a film's etch rate. The functionals' values are def2-TZVPD single points by PySCF 2.15.1, in SMD water unless another continuum is named, on B3LYP-D4's structures, which a learned potential proposed, and with B3LYP-D4's vibrations. Any CCSD(T) is Psi4 1.11's DLPNO, with MP2's correction to the basis limit and ωB97M-V's solvation. The separate reactants are the cluster alone, and the etchant with its waters, each at 1 mol/L but for water, which is pure. Every method's barrier is along the path whose top is the lowest found by ωB97M-V, though it may start from a minimum beside that path, and every method's highest free energy is on that same path, which needn't be the lowest by the other methods. These calculations missed their check against measurements. ωB97M-V's barriers are 13 kJ/mol (17%) off on average for molecules in water, and order 49 of 53 clearly different pairs rightly, but its differences are about as far off as the measured ones are large. Against films' etch rates it's 27 kJ/mol (30%) off for Si, Ge and their compounds, and 44 (54%) too low for metals' oxides. It orders only 24 of 35 clear pairs of films rightly, and wrongly makes nitride faster than silica in dilute HF, and Ge slower than Si in H₂O₂."], "members": [{"member": "Si(GeH₃)₂F–H", "ωB97M-V": 68.6, "PBE0-D3(BJ)": 69.1, "r²SCAN-D4": 49.5, "LC-ωPBE-D3(BJ)": 85.1, "ωB97M-V in C-PCM": 61.1}, {"member": "Ge(SiH₃)₂F–H", "ωB97M-V": 125.0, "PBE0-D3(BJ)": 127.2, "r²SCAN-D4": 109.6, "LC-ωPBE-D3(BJ)": 135.0, "ωB97M-V in C-PCM": 127.3}, {"member": "Ge(GeH₃)₂F–H", "ωB97M-V": 128.0, "PBE0-D3(BJ)": 124.3, "r²SCAN-D4": 106.5, "LC-ωPBE-D3(BJ)": 138.5, "ωB97M-V in C-PCM": 126.6}], "agreement": {"margin": 4.0, "all methods": {"on_each_member's_sign": {"agree": 3, "disagree": 0}, "on_each_pair's_order": {"agree": 2, "disagree": 0, "too_close_to_tell": 1}}, "PBE0-D3(BJ) against ωB97M-V": {"on_each_member's_sign": {"agree": 3, "disagree": 0}, "on_each_pair's_order": {"agree": 2, "disagree": 0, "too_close_to_tell": 1}, "mean_difference": -0.333, "mean_absolute_difference_as_percent_of_the_mean_size": 2.0, "mean_absolute_difference_in_changes_between_members_as_percent_of_their_mean_size": 9.9}, "r²SCAN-D4 against ωB97M-V": {"on_each_member's_sign": {"agree": 3, "disagree": 0}, "on_each_pair's_order": {"agree": 2, "disagree": 0, "too_close_to_tell": 1}, "mean_difference": -18.7, "mean_absolute_difference_as_percent_of_the_mean_size": 17.4, "mean_absolute_difference_in_changes_between_members_as_percent_of_their_mean_size": 10.3}, "LC-ωPBE-D3(BJ) against ωB97M-V": {"on_each_member's_sign": {"agree": 3, "disagree": 0}, "on_each_pair's_order": {"agree": 2, "disagree": 0, "too_close_to_tell": 1}, "mean_difference": 12.3, "mean_absolute_difference_as_percent_of_the_mean_size": 11.5, "mean_absolute_difference_in_changes_between_members_as_percent_of_their_mean_size": 10.9}, "ωB97M-V in C-PCM against ωB97M-V": {"on_each_member's_sign": {"agree": 3, "disagree": 0}, "on_each_pair's_order": {"agree": 2, "disagree": 0, "too_close_to_tell": 1}, "mean_difference": -2.2, "mean_absolute_difference_as_percent_of_the_mean_size": 3.5, "mean_absolute_difference_in_changes_between_members_as_percent_of_their_mean_size": 16.5}}}]}